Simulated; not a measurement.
{"series": "Selective deposition: Hf(MeCp)₂Me₂ [dimethylbis(methylcyclopentadienyl)hafnium] on a layer of aniline on each surface", "what_changes": "the surface", "about": "These values are gathered from the members' own records, and the series may have further members that aren't given here. A pair of members is compared in the methods that have both. The methods disagree on it if two put it in opposite orders, each by more than any stated margin, and it's otherwise too close to tell if one is within that margin. Signs are counted likewise. A percentage is null where the mean size is within the margin. Agreement between methods doesn't show that they're right.", "quantities": [{"quantity": "the whole precursor's adsorption energy on the full layer, in eV", "methods_and_checks": ["Plane-wave PAW DFT on slabs in the DFT code. Learned potentials proposed the structures, r²SCAN+rVV10 converged them, and any other method is a single point on those. Energies have no zero-point terms. Each member has the fastest of its searched reactions, by transition-state theory at 250 °C and 10 Pa, so the sort can change along the series. A product can fall back until its by-product leaves, or until a further step uses it up, which is assumed to take a second. An H atom that splits off an arriving molecule on a metal is assumed not to return. The layer is one packing in a small periodic cell, on an ideal slab, and a missing molecule repeats in every cell. A real layer has a range of gaps, and boundaries and dirt, and can spread aside to make room. A co-reactant can also change it, as by hydrolysing a silane's remaining ligands. So these numbers don't say whether a real film grows. No barrier in a layer has been checked against a measurement. Forty cases on layers were searched again, from another seed and with twice the effort. In r²SCAN+rVV10, 76 bound states moved by 0.06 eV on average (5% of the binding), and three were lower by 0.2 to 0.9 eV. 126 reactions' tops moved by 0.15 eV (13% of their mean distance from the gas's level): 12 were lower by 0.2 to 1.3 eV, and 14 higher by 0.2 to 1.0. So the fastest rate at 250 °C moved over a hundredfold on 17 of 75 faces. Both searches share their potentials and their rules for sites, and can miss the same path. These are calculated steps on ideal slabs, and no forecast of whether or where a film grows, even where the methods agree. A rule that we built on such steps called 22 of 50 published cases of selective deposition rightly (44%), where always saying “no selectivity” gets 25."], "members": [{"member": "amorphous HfO₂ with 6.7 OH per nm²", "r²SCAN+rVV10": -0.71, "rev-vdW-DF2": -0.64, "optB88-vdW": -0.96, "HSE06-D3(BJ)": -0.79, "ωB97M-V": -0.87}, {"member": "bare Ru(0001)", "r²SCAN+rVV10": -1.04, "rev-vdW-DF2": -0.83, "optB88-vdW": -1.12}, {"member": "bare W(110)", "r²SCAN+rVV10": -0.88, "rev-vdW-DF2": -0.75, "optB88-vdW": -1.03}]}, {"quantity": "the energy of the fastest reaction's top on the full layer, from the reactants, in eV"}, {"quantity": "the whole precursor's adsorption energy on the layer with one molecule missing, in eV", "methods_and_checks": ["Plane-wave PAW DFT on slabs in the DFT code. Learned potentials proposed the structures, r²SCAN+rVV10 converged them, and any other method is a single point on those. Energies have no zero-point terms. Each member has the fastest of its searched reactions, by transition-state theory at 250 °C and 10 Pa, so the sort can change along the series. A product can fall back until its by-product leaves, or until a further step uses it up, which is assumed to take a second. An H atom that splits off an arriving molecule on a metal is assumed not to return. The layer is one packing in a small periodic cell, on an ideal slab, and a missing molecule repeats in every cell. A real layer has a range of gaps, and boundaries and dirt, and can spread aside to make room. A co-reactant can also change it, as by hydrolysing a silane's remaining ligands. So these numbers don't say whether a real film grows. No barrier in a layer has been checked against a measurement. Forty cases on layers were searched again, from another seed and with twice the effort. In r²SCAN+rVV10, 76 bound states moved by 0.06 eV on average (5% of the binding), and three were lower by 0.2 to 0.9 eV. 126 reactions' tops moved by 0.15 eV (13% of their mean distance from the gas's level): 12 were lower by 0.2 to 1.3 eV, and 14 higher by 0.2 to 1.0. So the fastest rate at 250 °C moved over a hundredfold on 17 of 75 faces. Both searches share their potentials and their rules for sites, and can miss the same path. These are calculated steps on ideal slabs, and no forecast of whether or where a film grows, even where the methods agree. A rule that we built on such steps called 22 of 50 published cases of selective deposition rightly (44%), where always saying “no selectivity” gets 25."], "members": [{"member": "amorphous HfO₂ with 6.7 OH per nm²", "r²SCAN+rVV10": -0.84, "rev-vdW-DF2": -0.72, "optB88-vdW": -1.05, "HSE06-D3(BJ)": -0.9, "ωB97M-V": -0.98}, {"member": "bare Ru(0001)", "r²SCAN+rVV10": -2.28, "rev-vdW-DF2": -1.72, "optB88-vdW": -1.44}, {"member": "bare W(110)", "r²SCAN+rVV10": -1.19, "rev-vdW-DF2": -1.01, "optB88-vdW": -1.27}]}, {"quantity": "the energy of the fastest reaction's top on the layer with one molecule missing, from the reactants, in eV"}]}